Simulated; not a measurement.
{"film": "amorphous Ga₂O₃", "defect": "an oxygen vacancy", "series": "Oxygen vacancies in amorphous Ga₂O₃, from site to site", "method": "Plane-wave PAW DFT in our DFT code, at the one k-point (¼, ¼, ¼) and at the film's own fixed lattice. r²SCAN found the structures, with the middle of a smooth cutoff at 330 eV in the searches and then at 540 eV. HSE06, DD-PBE0 and HISS are single points at those structures, at 510 eV. DD-PBE0 has 1/ε∞ = 0.307 of exact exchange, by the film's calculated ε∞, and HISS is a double range-separated hybrid. An even number of electrons was relaxed without spin, and then tested for a lower magnetic state in r²SCAN, but in the hybrids only at saddles with a narrow gap. \"HSE06, relaxed\" is no single point, but has each structure converged again in HSE06. At each charge DFT relaxed starting structures about the site, and for a full shell that stayed there a learned potential proposed more. The lowest form at the site was taken, which needn't be the lowest in the cell. Where hops were searched, it then settled, step by step, into any lower minimum that it reaches with its electrons kept, either over less than 0.2 eV or, if that minimum is no hop away, by a way no higher than its lowest hop. Values are for the settled form unless they say otherwise. A vacancy lies at that O site of the perfect film which is left over when all O are matched to those by the least movement, so it can move while trapped electrons stay on some of the same metals. An ionised one often settles at another site, and its main level then includes that move. Annealing, which wasn't done, would let an ionised one find lower sites and the glass close up further about it, and so raise its levels. A hop moves an O or H by over 1.5 Å to another site, or changes what an H is bonded to. It keeps any trapped electrons at every minimum and saddle on its way, and in r²SCAN has a barrier back of at least 0.15 eV. Its barrier is r²SCAN's highest saddle over the start, with no zero-point energy or correction for images. Where it has several, those within 0.1 eV of that one were tested too, and some lower ones, as where its prefactor is large. Its rate adds the waiting time over any of them that lengthens the wait by a quarter or more in some method. An untested one may still be the slowest. A rate is along that one way, and counts no time in any minimum but the start. A hop's end may fall further. A single hop may be undone, so these aren't the activation energies of diffusion. Climbing-image nudged elastic bands (NEBs) ran towards the likeliest neighbouring minima. A saddle was sought at each hump, and any that converged was relaxed down both sides, until saddles, or NEBs with no hump, joined the two ends, or a few rounds had run. The lowest hops found are given, with each sort of end in turn. Rates are from harmonic transition-state theory with quantum modes and no thermal expansion, times Skodje and Truhlar's tunnelling factor for a parabolic barrier. A prefactor is one saddle's rate divided by exp(−barrier/kT), so it includes the zero-point energy, which the barrier leaves out. Every method's rate has r²SCAN's prefactor, in which any other mode within 15 cm⁻¹ of zero counts as 15. The modes are the whole cell's, at the lower cutoff. Structures and charges are r²SCAN's. In, Ga and Zn count as bonded to O within 2.65, 2.35 and 2.5 Å, and to H within 2.45, 2.2 and 2.25. A bond to O is broken or made if it passes that by 0.15 Å on both sides. Coordinates are in Å from the O, the vacant site, the H or the middle of two H.", "film's_making": "The film is modelled by 8 cubic, periodic and stoichiometric cells of 180 atoms, with no surface and no hydrogen of their own. A learned potential cooled each from a melt, at 10 K/ps from 1,900 to 700 K, at no pressure. r²SCAN relaxed the cells to zero pressure, though a cube keeps a shear stress of about 1 GPa, and aged them: it put a vacancy (neutral, and +2) or a proton at each O, or a hydride beside each metal atom, relaxed, undid that and relaxed again, and kept any form that was over 0.04 eV lower with no O–O or metal–metal bond. A wider search can still find lower ones. A sputtered or ALD film isn't made so, and its structure may differ.", "known_errors": "At 34 sites r²SCAN's search was repeated with twice the effort and another seed. Of their 50 lowest barriers, 37 stayed within 0.05 eV. The rest moved by a median of 24%, and three several-fold, mostly as the defect began in another form. At the full cutoff and with opposite finite differences, 12 hops' r²SCAN prefactors moved by 0.08 of a decade (root mean square; 20%), but the harmonic approximation itself wasn't tested. Converged again in cells eight times as large, in r²SCAN at the lower cutoff, 61 barriers moved by 0.10 eV (root mean square; 12% of their mean), and most where the defect rearranges the film widely. Nine more had saddles whose filled level lay over r²SCAN's conduction edge or within 0.3 eV of it, and at least four of those ionised. Even with their electrons kept at the defect, the nine fell by 25% on average (17% in HSE06 at those structures), and two by over 75%. At the same structures, 31 r²SCAN barriers differed in VASP by 0.05 eV (root mean square; 6%). Against the RPA at the same structures, 36 barriers of defects with H were on average 12% lower in r²SCAN, and 7 to 8% in HSE06 and DD-PBE0, while HISS's scattered by 12%. For 24 of bare vacancies, the root mean square difference was 5% in HSE06 and DD-PBE0, 10% in r²SCAN and 14% in HISS. ", "lab_check": "We found no measured barrier or rate that is known to be this defect's, so these values are unchecked. Models of films' anneals and transistors' drift that were built on like calculations have missed their tests against measurements.", "cell": {"atoms": "Ga72 O108", "side_Å": 12.88, "film's_density_g/cm³": 5.26}, "site": "cell 2, site 103 (Ga3), an O that was chosen at random, apart from its cell's others", "charges": [{"charge": "+2", "start": {"vacant_O_site_in_the_perfect_film,_which_isn't_the_chosen_one": {"its_metals_(and_how_many_O_each_has)": "Ga at 1.85 Å (5 O), Ga at 1.98 Å (6 O), Ga at 1.98 Å (6 O), Ga at 2.12 Å (5 O)", "Bader_charge_e": -1.33, "electron's_potential_energy_over_the_mean_at_O_eV": 0.18}}, "search": "26 relaxations at neighbouring places, 54 NEBs and 45 saddles", "hops": [{"hop": "the vacancy moves", "saddles_on_the_way": 2, "at_the_highest": "a rearrangement on the way", "film's_change": {"furthest_move": "O by 1.70 Å", "move_over_0.5_Å": "10 O and 3 Ga", "bonds_broken": "10 Ga–O", "bonds_made": "8 Ga–O"}, "saddle": {"its_unstable_mode_moves_most": "O", "moving_O's_metals": "Ga at 1.81 Å (4 O), Ga at 1.84 Å (4 O)", "atoms_within_3.5_Å_of_the_moving_O_xyz": "O 0.00 0.00 0.00; Ga -0.81 1.25 1.04; Ga 0.38 0.26 -1.78; Ga -1.76 -1.96 0.29; O -1.60 -1.00 1.93; O -0.13 2.70 -0.08; O 1.32 -0.59 2.44; O -1.80 -1.65 -1.51; Ga 2.49 0.44 1.39; O 0.72 -1.39 -2.52; O -1.13 0.74 -2.69; O 2.72 1.54 -0.05; O 1.88 1.30 -2.40; O -0.42 1.89 2.75; O -2.52 1.95 1.28", "imaginary_wavenumber_cm⁻¹": 92}, "end": {"metals_about_the_emptied_site": "Ga3"}, "end_over_the_start_eV": {"r²SCAN": 0.3, "HSE06": 0.24, "DD-PBE0": 0.18, "HISS": 0.1, "HSE06, relaxed": 0.24}, "barrier_eV": {"r²SCAN": 0.46, "HSE06": 0.48, "DD-PBE0": 0.49, "HISS": 0.5, "HSE06, relaxed": 0.48}, "barrier's_range_across_methods": {"eV": 0.04, "percent_of_their_mean": 7}, "zero-point_change_eV": -0.01, "other_saddles_that_slow_it": [{"over_r²SCAN's_highest_eV": {"r²SCAN": -0.04, "HSE06": -0.04, "DD-PBE0": -0.06, "HISS": -0.06}, "imaginary_wavenumber_cm⁻¹": 54, "zero-point_change_eV": 0.01, "prefactor_THz": {"100 °C": 3.0, "250 °C": 3.3, "400 °C": 3.4}}], "rates": {"100 °C": {"prefactor_THz": 11.0, "log10_of_the_rate_per_second": {"r²SCAN": 6.4, "HSE06": 6.3, "DD-PBE0": 6.2, "HISS": 6.1, "HSE06, relaxed": 6.2}, "range_in_decades": 0.3}, "250 °C": {"prefactor_THz": 11.0, "log10_of_the_rate_per_second": {"r²SCAN": 8.2, "HSE06": 8.1, "DD-PBE0": 8.0, "HISS": 8.0, "HSE06, relaxed": 8.0}, "range_in_decades": 0.2}, "400 °C": {"prefactor_THz": 11.0, "log10_of_the_rate_per_second": {"r²SCAN": 9.1, "HSE06": 9.1, "DD-PBE0": 9.0, "HISS": 9.0, "HSE06, relaxed": 9.0}, "range_in_decades": 0.2}}, "notes": ["Its rates count the other saddle given too, while the barrier and the prefactor beside them are those of r²SCAN's highest alone. A height over it is from single points at both saddles, as the search left them, with spin tested only at a narrow gap. Relaxed HSE06 takes HSE06's."]}, {"hop": "the vacancy moves", "saddles_on_the_way": 2, "film's_change": {"furthest_move": "O by 2.16 Å", "move_over_0.5_Å": "5 O and 3 Ga", "bonds_broken": "5 Ga–O", "bonds_made": "8 Ga–O"}, "saddle": {"its_unstable_mode_moves_most": "O", "moving_O's_metals": "Ga at 1.81 Å (4 O), Ga at 1.83 Å (5 O), Ga at 2.12 Å (5 O)", "atoms_within_3.5_Å_of_the_moving_O_xyz": "O 0.00 0.00 0.00; Ga -0.89 1.11 1.11; Ga 0.62 0.28 -1.70; Ga 1.02 -1.81 0.46; O 1.33 -1.47 -1.34; O -0.09 2.27 -1.25; O -0.64 -2.38 1.14; O 1.41 -0.96 2.15; O 0.51 2.13 1.77; O -1.66 -0.06 2.30; Ga 2.23 1.36 1.36; Ga -0.37 -1.56 2.89; O 2.17 1.17 -2.28; O -1.97 2.63 0.87; Ga -2.27 -2.51 0.35; O 3.46 0.27 0.41", "imaginary_wavenumber_cm⁻¹": 70}, "end": {"metals_about_the_emptied_site": "Ga3"}, "end_over_the_start_eV": {"r²SCAN": 1.05, "HSE06": 1.09, "DD-PBE0": 1.09, "HISS": 1.18, "HSE06, relaxed": 1.09}, "barrier_eV": {"r²SCAN": 1.33, "HSE06": 1.38, "DD-PBE0": 1.4, "HISS": 1.49, "HSE06, relaxed": 1.38}, "barrier's_range_across_methods": {"eV": 0.15, "percent_of_their_mean": 11}, "zero-point_change_eV": 0.0, "rates": {"100 °C": {"prefactor_THz": 3.2, "log10_of_the_rate_per_second": {"r²SCAN": -5.5, "HSE06": -6.1, "DD-PBE0": -6.4, "HISS": -7.6, "HSE06, relaxed": -6.2}, "range_in_decades": 2.1}, "250 °C": {"prefactor_THz": 3.4, "log10_of_the_rate_per_second": {"r²SCAN": -0.3, "HSE06": -0.8, "DD-PBE0": -1.0, "HISS": -1.8, "HSE06, relaxed": -0.8}, "range_in_decades": 1.5}, "400 °C": {"prefactor_THz": 3.4, "log10_of_the_rate_per_second": {"r²SCAN": 2.6, "HSE06": 2.2, "DD-PBE0": 2.1, "HISS": 1.4, "HSE06, relaxed": 2.2}, "range_in_decades": 1.2}}}, {"hop": "the vacancy moves", "saddles_on_the_way": 3, "film's_change": {"furthest_move": "O by 2.07 Å", "move_over_0.5_Å": "8 O and 3 Ga", "bonds_broken": "8 Ga–O", "bonds_made": "7 Ga–O"}, "saddle": {"its_unstable_mode_moves_most": "O", "moving_O's_metals": "Ga at 1.75 Å (4 O), Ga at 1.80 Å (5 O)", "atoms_within_3.5_Å_of_the_moving_O_xyz": "O 0.00 0.00 0.00; Ga 0.77 0.40 -1.52; Ga -0.94 -0.98 1.19; O 0.40 0.04 2.41; Ga 2.03 -0.51 1.62; O -2.11 -1.83 -0.17; O -1.56 1.51 1.97; O 0.11 1.99 -2.16; Ga 0.22 2.15 2.16; O 0.41 -0.72 -2.95; O 0.05 -2.50 1.79; O 2.57 0.12 -1.80; O 0.79 3.00 0.64; O 2.46 -2.04 0.67; Ga -2.49 2.06 0.59; Ga -3.14 -0.66 -1.16; O 3.24 0.73 0.91", "imaginary_wavenumber_cm⁻¹": 151}, "end": {"metals_about_the_emptied_site": "Ga4"}, "end_over_the_start_eV": {"r²SCAN": 1.02, "HSE06": 1.11, "DD-PBE0": 1.21, "HISS": 1.37, "HSE06, relaxed": 1.12}, "barrier_eV": {"r²SCAN": 1.41, "HSE06": 1.47, "DD-PBE0": 1.54, "HISS": 1.64, "HSE06, relaxed": 1.48}, "barrier's_range_across_methods": {"eV": 0.22, "percent_of_their_mean": 15}, "zero-point_change_eV": -0.07, "rates": {"100 °C": {"prefactor_THz": 69.0, "log10_of_the_rate_per_second": {"r²SCAN": -5.2, "HSE06": -6.0, "DD-PBE0": -6.9, "HISS": -8.3, "HSE06, relaxed": -6.1}, "range_in_decades": 3.0}, "250 °C": {"prefactor_THz": 53.0, "log10_of_the_rate_per_second": {"r²SCAN": 0.1, "HSE06": -0.4, "DD-PBE0": -1.1, "HISS": -2.0, "HSE06, relaxed": -0.5}, "range_in_decades": 2.2}, "400 °C": {"prefactor_THz": 48.0, "log10_of_the_rate_per_second": {"r²SCAN": 3.1, "HSE06": 2.7, "DD-PBE0": 2.2, "HISS": 1.4, "HSE06, relaxed": 2.6}, "range_in_decades": 1.7}}}]}, {"charge": "0", "start": {"vacant_O_site_in_the_perfect_film": {"its_metals_(and_how_many_O_each_has)": "Ga at 1.83 Å (4 O), Ga at 1.91 Å (5 O), Ga at 1.93 Å (6 O)", "Bader_charge_e": -1.31, "electron's_potential_energy_over_the_mean_at_O_eV": -0.01}, "trapped_electrons": {"of_the_highest_filled_level": "Ga with 3 O has 30% (and gains 0.82 e), Ga with 5 O has 15% (and gains 0.39 e)", "closest_of_those_metals": "Ga–Ga at 2.67 Å, against 3.37 in the perfect film"}}, "search": "15 relaxations at neighbouring places, 11 NEBs and 13 saddles", "ionising": "It can give electrons to the conduction band. In r²SCAN the lowest such way found has its top 1.00 eV over the start. That is only an upper bound, and has no rate, since the band lies well over its true edge at this k-point. That way is lower than any hop that was found at this charge, so in r²SCAN it would probably ionise first.", "hops": [{"hop": "the vacancy moves", "saddles_on_the_way": 1, "film's_change": {"furthest_move": "O by 2.39 Å", "move_over_0.5_Å": "2 O", "bonds_broken": "2 Ga–O", "bonds_made": "2 Ga–O"}, "saddle": {"its_unstable_mode_moves_most": "O", "moving_O's_metals": "Ga at 1.92 Å (5 O), Ga at 1.92 Å (4 O), Ga at 2.32 Å (4 O)", "atoms_within_3.5_Å_of_the_moving_O_xyz": "O 0.00 0.00 0.00; Ga 0.51 -1.44 1.15; Ga 0.29 -0.20 -1.89; Ga -2.13 -0.02 0.92; Ga 0.82 1.37 1.86; O -1.49 1.58 -1.60; O 2.35 -1.29 0.39; O 1.14 -0.31 2.55; O 0.35 -2.79 -0.28; O 2.25 1.87 0.80; Ga 3.09 0.46 -0.14; O -1.06 -1.12 -2.75; O -3.11 -0.53 -0.58; O -0.42 2.79 1.77; O 0.75 1.14 -3.08; Ga 2.00 -2.52 -1.19; O 1.37 -1.63 -2.73; Ga -2.59 -0.20 -2.34", "imaginary_wavenumber_cm⁻¹": 215}, "end": {"trapped_electrons": {"of_the_highest_filled_level": "Ga with 3 O has 27% (and gains 0.81 e), Ga with 4 O has 16% (and gains 0.38 e)", "closest_of_those_metals": "Ga–Ga at 2.58 Å, against 3.15 in the perfect film"}, "metals_about_the_emptied_site": "Ga4"}, "end_over_the_start_eV": {"r²SCAN": -0.53, "HSE06": -0.55, "DD-PBE0": -0.56, "HISS": -0.57, "HSE06, relaxed": -0.55}, "barrier_eV": {"r²SCAN": 1.68, "HSE06": 1.98, "DD-PBE0": 2.24, "HISS": 2.57, "HSE06, relaxed": 1.99}, "barrier's_range_across_methods": {"eV": 0.89, "percent_of_their_mean": 43}, "zero-point_change_eV": -0.12, "rates": {"100 °C": {"prefactor_THz": 3400.0, "log10_of_the_rate_per_second": {"DD-PBE0": -14.7, "HISS": -19.1}, "range_in_decades": 4.4}, "250 °C": {"prefactor_THz": 2100.0, "log10_of_the_rate_per_second": {"DD-PBE0": -6.2, "HISS": -9.4}, "range_in_decades": 3.1}, "400 °C": {"prefactor_THz": 1700.0, "log10_of_the_rate_per_second": {"DD-PBE0": -1.5, "HISS": -4.0}, "range_in_decades": 2.4}}, "notes": ["At the saddle, in r²SCAN, HSE06 and relaxed HSE06, the highest filled level lies over the conduction edge or within 0.3 eV of it, so in a larger cell the band may take its electrons.", "Its prefactor is unusually large, as the modes are much softer at the saddle. The harmonic rate may be too high."]}]}], "note_on_the_runs": "A run of rough relaxations has up to four, with the time of all and the steps of the longest.", "run_times": ["rough r²SCAN relaxations of a search, in our DFT code, 16 runs (179 atoms): 113 to 528 s each on 8 vCPUs (AMD EPYC).", "rough r²SCAN bands, with their saddles and descents, in our DFT code, 65 runs (179 atoms): 92 to 2,460 s each on 8 vCPUs (AMD EPYC, Intel Xeon).", "r²SCAN saddle search and single point, in our DFT code, 5 runs (179 atoms): 283 to 605 s each on 8 vCPUs (AMD EPYC, Intel Xeon).", "single points in HSE06, DD-PBE0, HISS, with the search for lower states, in our DFT code, 7 runs (179 atoms): 35 to 115 s each on one H200.", "HSE06 saddle search and single point, in our DFT code, 3 runs (179 atoms): 25 to 33 s each on one H200.", "r²SCAN relaxation and single point, in our DFT code, 4 runs (179 atoms): 278 to 303 s each on 8 vCPUs (AMD EPYC).", "HSE06 relaxation and single point, in our DFT code, 3 runs (179 atoms): 18 to 26 s each on one H200.", "the whole cell's rough r²SCAN force constants, by finite differences, in our DFT code, 3 runs (179 atoms): 177 to 265 s each on one H100.", "the whole cell's rough r²SCAN force constants, by finite differences, in our DFT code, 4 runs (179 atoms): 155 to 168 s each on one H200.", "single points in HSE06, DD-PBE0, HISS, with the search for lower states, in our DFT code (179 atoms): 51 s on one H100.", "HSE06 saddle search and single point, in our DFT code (179 atoms): 32 s on one H100.", "HSE06 relaxation and single point, in our DFT code (179 atoms): 19 s on one H100.", "single points in r²SCAN, HSE06, DD-PBE0, HISS, with the search for lower states, in our DFT code, 2 runs (179 atoms): 41 to 57 s each on one H100."]}